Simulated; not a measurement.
{"series": "Interstitials diffusing along the Σ13 (320)[001] symmetric tilt boundary of TiN (rock salt)", "what_changes": "the moving element", "about": "These values are gathered from the members' own records, and the series may have further members that aren't given here. A pair of members is compared in the methods that have both. The methods disagree on it if two put it in opposite orders, each by more than any stated margin, and it's otherwise too close to tell if one is within that margin. Signs are counted likewise. A percentage is null where the mean size is within the margin. Agreement between methods doesn't show that they're right.", "quantities": [{"quantity": "migration barrier in the easiest direction, in eV", "methods_and_checks": ["r²SCAN forms and saddles in the DFT code, from a learned potential's search, with the other methods as single points on those structures, scaled to their own lattices. They're at 0 K, with one defect in a small periodic cell. Each migration barrier counts from the lowest state in its own cell, so a boundary that binds the mover can have a higher one than the crystal and still carry more. A migration barrier leaves out the cost of forming the defect. No antisites were sought. Too few measurements could be compared to pass or fail our migration barriers in conducting compounds. The mean error of r²SCAN was 1.56 eV for 3 loosely measured activation energies of guests in films of TiN (205% of their size, with all of ours too high). Such measurements disagree widely, and a film may have open gaps between its grains."], "members": [{"member": "the N interstitial", "r²SCAN": 1.67, "RPBE": 1.59}, {"member": "O as an interstitial, or on a site beside an interstitial N atom", "r²SCAN": 2.4, "RPBE": 2.17}, {"member": "the Ti interstitial", "note": "For the Ti interstitial, at the boundary: in this narrow cell it can travel through its periodic image, by a closed row of displaced atoms or by leaving a part of itself behind, which is no lone defect's route. Such forms, and the hops whose proposed paths do so, were set aside. ", "r²SCAN": 2.43, "RPBE": 2.27}, {"member": "Cu as an interstitial", "r²SCAN": 2.35, "RPBE": 2.07}], "agreement": {"margin": 0.05, "all methods": {"on_each_member's_sign": {"agree": 4, "disagree": 0}, "on_each_pair's_order": {"agree": 4, "disagree": 1, "too_close_to_tell": 1}}, "RPBE against r²SCAN": {"on_each_member's_sign": {"agree": 4, "disagree": 0}, "on_each_pair's_order": {"agree": 4, "disagree": 0, "too_close_to_tell": 2}, "mean_difference": -0.188, "mean_absolute_difference_as_percent_of_the_mean_size": 8.5, "mean_absolute_difference_in_changes_between_members_as_percent_of_their_mean_size": 28.8}}}, {"quantity": "segregation energy of the lowest state, in eV (negative where it's bound)", "methods_and_checks": [{"for": ["the N interstitial", "O as an interstitial, or on a site beside an interstitial N atom"], "about": "r²SCAN forms and saddles in the DFT code, from a learned potential's search, with the other methods as single points on those structures, scaled to their own lattices. They're at 0 K, with one defect in a small periodic cell. Each migration barrier counts from the lowest state in its own cell, so a boundary that binds the mover can have a higher one than the crystal and still carry more. A migration barrier leaves out the cost of forming the defect. No antisites were sought. Too few measurements could be compared to pass or fail our migration barriers in conducting compounds. The mean error of r²SCAN was 1.56 eV for 3 loosely measured activation energies of guests in films of TiN (205% of their size, with all of ours too high). Such measurements disagree widely, and a film may have open gaps between its grains."}, {"for": ["the Ti interstitial", "Cu as an interstitial"], "about": "r²SCAN forms and saddles in the DFT code, from a learned potential's search, with the other methods as single points on those structures, scaled to their own lattices. They're at 0 K, with one defect in a small periodic cell. Each migration barrier counts from the lowest state in its own cell, so a boundary that binds the mover can have a higher one than the crystal and still carry more. A migration barrier leaves out the cost of forming the defect. No antisites were sought. Too few measurements could be compared to pass or fail our migration barriers in conducting compounds. The mean error of r²SCAN was 1.56 eV for 3 loosely measured activation energies of guests in films of TiN (205% of their size, with all of ours too high). Such measurements disagree widely, and a film may have open gaps between its grains. The perfect crystal's energy, from which a segregation energy counts, is corrected to a cell of 432 sites, by r²SCAN's change there, in every method. "}], "members": [{"member": "the N interstitial", "r²SCAN": -4.82, "RPBE": -4.35}, {"member": "O as an interstitial, or on a site beside an interstitial N atom", "r²SCAN": -5.93, "RPBE": -5.5}, {"member": "the Ti interstitial", "note": "For the Ti interstitial, at the boundary: in this narrow cell it can travel through its periodic image, by a closed row of displaced atoms or by leaving a part of itself behind, which is no lone defect's route. Such forms, and the hops whose proposed paths do so, were set aside. ", "r²SCAN": -9.17, "RPBE": -8.51}, {"member": "Cu as an interstitial", "r²SCAN": -6.74, "RPBE": -6.34}], "agreement": {"margin": 0.05, "all methods": {"on_each_member's_sign": {"agree": 4, "disagree": 0}, "on_each_pair's_order": {"agree": 6, "disagree": 0}}, "RPBE against r²SCAN": {"on_each_member's_sign": {"agree": 4, "disagree": 0}, "on_each_pair's_order": {"agree": 6, "disagree": 0}, "mean_difference": 0.49, "mean_absolute_difference_as_percent_of_the_mean_size": 7.4, "mean_absolute_difference_in_changes_between_members_as_percent_of_their_mean_size": 5.9}}}, {"quantity": "migration barrier in the easiest direction less the perfect crystal's, in eV"}, {"quantity": "activation energy of that mover's dilute flux in the easiest direction less the perfect crystal's, in eV (with the segregation energy counted)", "methods_and_checks": [{"for": ["the N interstitial", "O as an interstitial, or on a site beside an interstitial N atom"], "about": "r²SCAN forms and saddles in the DFT code, from a learned potential's search, with the other methods as single points on those structures, scaled to their own lattices. They're at 0 K, with one defect in a small periodic cell. Each migration barrier counts from the lowest state in its own cell, so a boundary that binds the mover can have a higher one than the crystal and still carry more. A migration barrier leaves out the cost of forming the defect. No antisites were sought. Too few measurements could be compared to pass or fail our migration barriers in conducting compounds. The mean error of r²SCAN was 1.56 eV for 3 loosely measured activation energies of guests in films of TiN (205% of their size, with all of ours too high). Such measurements disagree widely, and a film may have open gaps between its grains."}, {"for": ["the Ti interstitial", "Cu as an interstitial"], "about": "r²SCAN forms and saddles in the DFT code, from a learned potential's search, with the other methods as single points on those structures, scaled to their own lattices. They're at 0 K, with one defect in a small periodic cell. Each migration barrier counts from the lowest state in its own cell, so a boundary that binds the mover can have a higher one than the crystal and still carry more. A migration barrier leaves out the cost of forming the defect. No antisites were sought. Too few measurements could be compared to pass or fail our migration barriers in conducting compounds. The mean error of r²SCAN was 1.56 eV for 3 loosely measured activation energies of guests in films of TiN (205% of their size, with all of ours too high). Such measurements disagree widely, and a film may have open gaps between its grains. The perfect crystal's energy, from which a segregation energy counts, is corrected to a cell of 432 sites, by r²SCAN's change there, in every method. "}], "members": [{"member": "the N interstitial", "r²SCAN": -4.38, "RPBE": -3.93}, {"member": "O as an interstitial, or on a site beside an interstitial N atom", "r²SCAN": -4.84, "RPBE": -4.43}, {"member": "the Ti interstitial", "note": "For the Ti interstitial, at the boundary: in this narrow cell it can travel through its periodic image, by a closed row of displaced atoms or by leaving a part of itself behind, which is no lone defect's route. Such forms, and the hops whose proposed paths do so, were set aside. ", "r²SCAN": -6.9, "RPBE": -6.39}, {"member": "Cu as an interstitial", "r²SCAN": -5.6, "RPBE": -5.35}], "agreement": {"margin": 0.05, "all methods": {"on_each_member's_sign": {"agree": 4, "disagree": 0}, "on_each_pair's_order": {"agree": 6, "disagree": 0}}, "RPBE against r²SCAN": {"on_each_member's_sign": {"agree": 4, "disagree": 0}, "on_each_pair's_order": {"agree": 6, "disagree": 0}, "mean_difference": 0.405, "mean_absolute_difference_as_percent_of_the_mean_size": 7.5, "mean_absolute_difference_in_changes_between_members_as_percent_of_their_mean_size": 9.9}}}]}